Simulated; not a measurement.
{"material": "P6/mmm HfB₂(10-11) on C2/c Lu₂SiO₅(20-1)", "family": "metals on semiconductors and insulators", "design": {"substrate": "Lu2SiO5", "film": "HfB2", "fit": 1}, "method": "One abrupt interface between two stoichiometric slabs in vacuum, at 0 K, with the film strained to the substrate. Indices are on the axes of each space group's standard setting. Each crystal was relaxed beforehand in r²SCAN+rVV10 in VASP. The learned potential PET-MAD ranked its faces and endings, and with D3 chose the arrangement, and but for magnetic metals and some other magnets set the film's thinning and inner displacements and each slab's far face, which DFT holds as they are. r²SCAN+rVV10 in our DFT code (PAW, 480 eV, dipole correction) relaxed up to 6 Å on each side of the interface, and the same atoms of each slab alone, for up to three pairs of endings. The values are those of the pair with the highest work of separation less the cost of its two cuts, which is the potential's less what the bare slabs gain in DFT. Band edges are those of the unstrained bulk crystals in HSE06, plus any spin–orbit shift from r²SCAN in VASP, lined up by the atoms' potentials in each slab's middle, and followed to the interface along any field there.", "check_against_measurements": {"summary": "The barriers were compared with published measurements on 249 pairs, whatever face was measured and with a pair's two barriers related by its measured gap, and were 0.45 eV off for electrons and 0.53 for holes (root mean square), with the largest misses on wide gaps. Their differences between two substrates under one metal beat predicting none, though for electrons only narrowly without the gaps of over 5 eV, but those between two metals on one substrate didn't: they were 0.44 eV off against 0.38, though 70% of those measured at 0.2 eV or more had the right sign. The works were compared with those of 62 pairs, mostly from liquid drops on ceramics or glass and then raised by 28% (the median by which the solid metals' calculated surface energies exceed their liquids' measured surface tensions), and were 0.76 J/m² too high on average, most of all on nitrides, SiC and diamond, and their differences were worse than predicting none (1.04 against 0.54 J/m²). The dipole is unchecked. Where two metals' barriers were calculated to differ by 0.65 eV or more, the measured difference was typically a third of that, so a ranking of metals is the calculation's, and may not hold in real contacts. The 25 electron barriers that were calculated at 0.6 eV or less, with 1.5 eV or more for holes, were 0.5 eV too low on average. About a fifth of the library was added after this comparison: most of its magnets, ordered alloys and semimetals, every crystal of over 24 atoms, and those with Pr, Nd or a noble gas. Eleven electron barriers with those metals, seven of them Cr's, were then 0.77 eV off, or 0.43 without Cr on BN, which was 2.2 eV too low. Three more were stopped unfinished.", "properties": {"electron barrier": {"bar": "missed, with an error in a change of substrate of 0.63 eV, against a bar of 0.40 and 1.31 for predicting no change", "least_change_taken_as_resolved": "0.65 eV"}, "hole barrier": {"bar": "missed, with an error in a change of substrate of 0.80 eV, against a bar of 0.40 and 1.71 for predicting no change", "least_change_taken_as_resolved": "0.8 eV"}}, "failed": {"a barrier's change between two metals on one substrate": "an error of 0.44 eV, against a bar of 0.40 and 0.38 for predicting no change", "work of separation": "an error in a change of 1.04 J/m², against a bar of 0.45 and 0.54 for predicting no change"}}, "known_limit": "Against measurements of liquid metals on crystals with a gap, this method's works of separation did worse than predicting no change. They are those of ideal, clean faces, and can be many times the measured ones, above all on diamond, SiC and nitrides. Where our DFT code holds a lanthanide's 4f shell in the core, it uses pslibrary's PAW files with an added f projector. That projector was set by agreement with VASP, so a repeat in VASP isn't wholly independent.", "warnings": ["The 4f electrons of Lu are held in the core, as for a trivalent atom, by pslibrary's PAW files with an added f projector that was set by agreement with VASP.", "Only those faces of Lu₂SiO₅ that have small cells were tried, so it may have one of lower energy.", "Nothing tests how far the two crystals would react in time, or whether this interface could be grown. Other faces, endings or oxygen contents can give very different values."], "substrate": {"formula": "Lu2SiO5", "space_group": "C2/c", "lattice_lengths_A": [14.141, 6.564, 10.09], "face": "(20-1)", "cells_in_the_ending": 1, "outer_planes_before_relaxing": "O, LuO at 1.1 Å, LuSiO at 1.4 Å, O₂ at 1.6 Å", "on_the_relaxed_bare_face": "each element's outermost atom lies at a depth of 0.0 Å for O, 1.0 Å for Lu and 1.1 Å for Si", "hse06_gap_eV": 6.52, "r2scan_rvv10_gap_without_spin_orbit_coupling_eV": 5.37, "spin_orbit_coupling_included": true, "bare_ionisation_energy_eV": 7.61, "bare_electron_affinity_eV": 1.09}, "film": {"formula": "HfB2", "space_group": "P6/mmm", "lattice_lengths_A": [3.133, 3.133, 3.475], "face": "(10-11)", "cells_in_the_ending": 1, "outer_planes_before_relaxing": "B, Hf at 0.4 Å, B at 0.7 Å, B at 2.1 Å", "on_the_relaxed_bare_face": "each element's outermost atom lies at a depth of 0.0 Å for B and 0.2 Å for Hf", "note": "The lattice lengths are the unstrained crystal's, and the bare levels the strained film's.", "bare_work_function_eV": 4.32}, "fit": "4 cells of HfB₂(10-11) on 1 of Lu₂SiO₅(20-1), with [1-210] along [010], in 57.2 Å² and 168 atoms; the film is strained by +4.8% and −1.1% in the plane and −0.2% along its normal", "values": {"electron_barrier_eV": 2.57, "hole_barrier_eV": 3.95, "work_of_separation_J_per_m2": 1.45, "shortest_distance_across_A": 2.03, "interface_dipole_eV": 0.66}, "standard_errors": {}, "definitions": {"electron_barrier_eV": "The substrate's conduction edge less the Fermi level.", "hole_barrier_eV": "The Fermi level less the substrate's valence edge.", "work_of_separation_J_per_m2": "The energy to part the interface into two relaxed slabs, with the film still strained.", "shortest_distance_across_A": "The shortest distance between an atom of the substrate and one of the film.", "interface_dipole_eV": "How far joining raises the film's levels against the substrate's, from where a common vacuum level puts them."}, "search": ["the learned potential PET-MAD, with D3's dispersion, relaxed 32 placings, and has a work of separation of 1.70 J/m² for this one", "Lu₂SiO₅ ends, before relaxing and in one cell of its face, in O, LuO at 1.1 Å, LuSiO at 1.4 Å, O₂ at 1.6 Å", "HfB₂ ends, before relaxing and in one cell of its face, in B, Hf at 0.4 Å, B at 0.7 Å, B at 2.1 Å"], "other_endings": [], "bonding": "shortest distance across 2.03 Å (Hf–O, the film's atom first); contacts within 1.17 times their covalent radii and 0.7 Å of both atoms' shortest: Hf–O 3.5 per nm² at 2.03–2.11 Å, B–Lu 1.7 per nm² at 2.73 Å, Hf–Lu 1.7 per nm² at 3.19 Å", "structure": {"cell_A": [[6.564, 0.0, 0.0], [-3.282, 8.717, 0.0], [0.0, 0.0, 48.0]], "symbols": "O O Lu O Si Lu O O O O Lu Si O Lu O O O O Lu O Si Lu O O O O Lu Si O Lu O O O O Lu O Si Lu O O O O Lu Si O Lu O O O O Lu O Si Lu O O O O Lu Si O Lu O O O O Lu O Si Lu O O O O Lu Si O Lu O O O O Lu O Si Lu O O O O Lu Si O Lu O O B Hf B B Hf B B Hf B B Hf B B Hf B B Hf B B Hf B B Hf B B Hf B B Hf B B Hf B B Hf B B Hf B B Hf B B Hf B B Hf B B Hf B B Hf B B Hf B B Hf B B Hf B B Hf B B Hf B B Hf B", "substrate_atoms": 96, "positions_from_the_learned_potential_A": [[3.0, 0.6, 7.41], [0.32, 5.48, 7.97], [-1.73, 4.91, 8.37], [-1.77, 7.11, 8.39], [2.69, 1.71, 8.51], [0.31, 7.59, 8.59], [3.69, 3.02, 8.33], [2.41, 8.33, 8.86], [3.31, 0.99, 9.9], [3.08, 5.72, 9.42], [5.48, 1.73, 9.42], [3.55, 7.3, 9.41], [1.18, 2.22, 8.93], [1.33, 4.48, 9.53], [-0.8, 3.9, 9.94], [0.72, 6.45, 10.54], [-2.45, 7.8, 10.85], [5.95, 1.6, 11.43], [1.68, 1.03, 11.62], [1.41, 3.58, 11.76], [0.56, 6.83, 12.1], [-0.79, 3.77, 12.09], [-0.06, 8.3, 12.35], [3.78, 4.67, 12.22], [-0.43, 5.78, 12.84], [3.25, 2.14, 12.76], [-2.46, 6.75, 12.82], [2.67, 3.66, 12.82], [1.92, 6.9, 13.02], [4.96, 0.75, 13.17], [0.64, 0.2, 13.38], [-0.98, 2.74, 13.99], [2.3, 4.1, 14.33], [3.93, 6.64, 14.94], [1.68, 6.09, 15.15], [1.92, 8.66, 15.3], [-0.61, 3.18, 15.49], [0.82, 0.08, 15.5], [-0.04, 4.7, 15.62], [2.81, 1.01, 15.64], [0.47, 2.16, 16.15], [0.04, 7.19, 16.16], [2.46, 3.09, 16.29], [0.61, 8.71, 16.29], [4.65, 3.23, 16.48], [-1.68, 5.8, 16.63], [2.64, 5.25, 16.85], [-2.3, 7.79, 17.45], [4.26, 0.43, 17.8], [2.64, 2.98, 18.4], [4.88, 2.42, 18.62], [4.65, 4.99, 18.77], [-2.67, 8.23, 18.96], [2.46, 5.13, 18.97], [0.04, 1.03, 19.09], [0.47, 6.07, 19.1], [2.81, 7.21, 19.61], [-0.04, 3.53, 19.63], [0.82, 8.14, 19.75], [-0.61, 5.04, 19.76], [-1.36, 8.29, 19.95], [1.68, 2.14, 20.1], [3.93, 1.58, 20.32], [2.3, 4.13, 20.92], [-0.98, 5.48, 21.26], [0.64, 8.03, 21.87], [-1.6, 7.47, 22.09], [1.92, 1.32, 22.23], [2.69, 4.55, 22.43], [4.13, 1.45, 22.45], [3.26, 6.06, 22.56], [-0.43, 2.42, 22.57], [3.77, 3.53, 23.1], [3.24, 8.64, 22.98], [-0.79, 4.45, 23.18], [0.62, 1.38, 23.25], [1.41, 4.58, 23.45], [1.65, 7.2, 23.58], [-0.6, 6.59, 23.78], [4.02, 0.38, 24.41], [0.93, 1.77, 24.79], [-0.6, 4.34, 25.36], [1.58, 3.79, 25.61], [1.34, 6.23, 25.76], [3.75, 0.88, 25.93], [-0.89, 6.5, 25.81], [3.16, 2.4, 26.08], [3.7, 7.49, 25.46], [-0.55, 8.53, 26.66], [3.57, 5.11, 26.46], [0.64, 0.68, 26.89], [2.79, 6.54, 26.42], [5.18, 1.17, 26.61], [4.98, 3.36, 26.92], [0.59, 2.95, 27.43], [2.72, 7.48, 27.71], [2.35, 5.5, 40.59], [-2.58, 7.32, 40.33], [3.99, 4.87, 40.1], [3.99, 3.74, 38.59], [2.34, 5.63, 38.2], [-2.58, 7.51, 37.9], [3.99, 6.42, 36.46], [3.99, 3.95, 36.11], [2.35, 5.85, 35.76], [2.35, 4.75, 34.34], [3.99, 6.65, 33.99], [3.99, 4.19, 33.64], [2.35, 7.44, 32.21], [2.33, 4.98, 31.91], [-2.58, 6.87, 31.49], [3.97, 5.75, 30.04], [2.35, 7.66, 29.69], [2.35, 5.1, 29.54], [-0.93, 5.5, 40.59], [0.71, 7.32, 40.33], [0.7, 4.87, 40.1], [0.7, 3.74, 38.59], [-0.94, 5.63, 38.2], [0.7, 7.51, 37.9], [0.71, 6.42, 36.46], [0.7, 3.95, 36.11], [-0.93, 5.85, 35.76], [-0.93, 4.75, 34.34], [0.7, 6.65, 33.98], [0.7, 4.19, 33.63], [-0.94, 7.45, 32.2], [-0.93, 4.98, 31.86], [0.7, 6.87, 31.49], [0.71, 5.75, 29.96], [-0.91, 7.67, 29.74], [-0.98, 5.16, 29.38], [3.99, 1.14, 40.59], [-0.93, 2.97, 40.33], [5.63, 0.51, 40.1], [2.35, 8.1, 38.59], [3.98, 1.27, 38.2], [-0.94, 3.16, 37.9], [5.63, 2.06, 36.46], [2.35, 8.31, 36.11], [3.99, 1.49, 35.76], [3.99, 0.39, 34.34], [5.63, 2.29, 33.99], [2.35, 8.55, 33.64], [3.99, 3.09, 32.24], [3.99, 0.62, 31.91], [-0.91, 2.53, 31.5], [5.62, 1.41, 30.04], [3.95, 3.3, 29.88], [3.99, 0.84, 29.54], [0.71, 1.14, 40.59], [2.35, 2.97, 40.33], [2.35, 0.51, 40.1], [-0.94, 8.1, 38.59], [0.7, 1.27, 38.2], [2.35, 3.16, 37.9], [2.35, 2.06, 36.46], [-0.94, 8.31, 36.11], [0.71, 1.49, 35.76], [0.71, 0.39, 34.34], [2.34, 2.29, 34.0], [-0.94, 8.55, 33.64], [0.7, 3.09, 32.2], [0.71, 0.62, 31.89], [2.33, 2.52, 31.52], [2.37, 1.42, 30.04], [0.72, 3.28, 29.5], [0.74, 0.78, 29.53]], "relaxed_positions_A": [[3.0, 0.6, 7.41], [0.32, 5.48, 7.97], [-1.73, 4.91, 8.37], [-1.77, 7.11, 8.39], [2.69, 1.71, 8.51], [0.31, 7.59, 8.59], [3.69, 3.02, 8.33], [2.41, 8.33, 8.86], [3.31, 0.99, 9.9], [3.08, 5.72, 9.42], [5.48, 1.73, 9.42], [3.55, 7.3, 9.41], [1.18, 2.22, 8.93], [1.33, 4.48, 9.53], [-0.8, 3.9, 9.94], [0.72, 6.45, 10.54], [-2.45, 7.8, 10.85], [5.95, 1.6, 11.43], [1.68, 1.03, 11.62], [1.41, 3.58, 11.76], [0.56, 6.83, 12.1], [-0.79, 3.77, 12.09], [-0.06, 8.3, 12.35], [3.78, 4.67, 12.22], [-0.43, 5.78, 12.84], [3.25, 2.14, 12.76], [-2.46, 6.75, 12.82], [2.67, 3.66, 12.82], [1.92, 6.9, 13.02], [4.96, 0.75, 13.17], [0.64, 0.2, 13.38], [-0.98, 2.74, 13.99], [2.3, 4.1, 14.33], [3.93, 6.64, 14.94], [1.68, 6.09, 15.15], [1.92, 8.66, 15.3], [-0.61, 3.18, 15.49], [0.82, 0.08, 15.5], [-0.04, 4.7, 15.62], [2.81, 1.01, 15.64], [0.47, 2.16, 16.15], [0.04, 7.19, 16.16], [2.46, 3.09, 16.29], [0.61, 8.71, 16.29], [4.65, 3.23, 16.48], [-1.68, 5.8, 16.63], [2.64, 5.25, 16.85], [-2.3, 7.79, 17.45], [4.26, 0.43, 17.8], [2.64, 2.98, 18.4], [4.88, 2.42, 18.62], [4.65, 4.99, 18.77], [-2.67, 8.23, 18.96], [2.46, 5.13, 18.97], [0.04, 1.03, 19.09], [0.47, 6.07, 19.1], [2.81, 7.21, 19.61], [-0.04, 3.53, 19.63], [0.82, 8.14, 19.75], [-0.61, 5.04, 19.76], [-1.36, 8.29, 19.95], [1.68, 2.14, 20.1], [3.93, 1.58, 20.32], [2.3, 4.13, 20.92], [-0.98, 5.48, 21.26], [0.64, 8.03, 21.87], [-1.6, 7.47, 22.09], [1.92, 1.32, 22.23], [2.7, 4.55, 22.43], [4.12, 1.44, 22.43], [3.25, 6.08, 22.55], [-0.45, 2.42, 22.54], [3.8, 3.54, 23.05], [3.23, 8.64, 22.94], [-0.77, 4.44, 23.16], [0.6, 1.38, 23.22], [1.41, 4.56, 23.45], [1.65, 7.21, 23.57], [-0.6, 6.59, 23.74], [4.04, 0.4, 24.37], [0.89, 1.78, 24.77], [-0.61, 4.35, 25.33], [1.55, 3.79, 25.61], [1.31, 6.23, 25.72], [3.72, 0.89, 25.88], [-0.94, 6.5, 25.73], [3.14, 2.42, 26.02], [3.64, 7.49, 25.37], [-0.61, 8.53, 26.56], [3.56, 5.12, 26.4], [0.59, 0.68, 26.81], [2.77, 6.54, 26.37], [5.14, 1.19, 26.59], [4.96, 3.37, 26.85], [0.54, 2.93, 27.36], [2.74, 7.5, 27.65], [2.35, 5.5, 40.6], [-2.58, 7.33, 40.34], [3.98, 4.87, 40.12], [3.98, 3.74, 38.61], [2.34, 5.64, 38.21], [-2.58, 7.52, 37.91], [3.98, 6.42, 36.48], [3.98, 3.96, 36.12], [2.34, 5.85, 35.77], [2.34, 4.76, 34.36], [3.98, 6.66, 34.01], [3.99, 4.19, 33.65], [2.34, 7.44, 32.21], [2.34, 4.97, 31.91], [-2.58, 6.87, 31.48], [3.98, 5.72, 30.07], [2.35, 7.67, 29.63], [2.35, 5.08, 29.53], [-0.94, 5.5, 40.6], [0.7, 7.33, 40.34], [0.7, 4.87, 40.12], [0.7, 3.74, 38.61], [-0.94, 5.64, 38.21], [0.7, 7.52, 37.91], [0.7, 6.42, 36.48], [0.7, 3.96, 36.12], [-0.94, 5.85, 35.77], [-0.94, 4.76, 34.36], [0.7, 6.65, 34.0], [0.7, 4.19, 33.64], [-0.94, 7.45, 32.2], [-0.93, 4.97, 31.86], [0.71, 6.87, 31.47], [0.71, 5.71, 30.01], [-0.91, 7.69, 29.75], [-1.0, 5.16, 29.4], [3.99, 1.14, 40.6], [-0.94, 2.97, 40.34], [5.62, 0.51, 40.12], [2.34, 8.1, 38.61], [3.98, 1.28, 38.21], [-0.94, 3.16, 37.91], [5.63, 2.06, 36.48], [2.34, 8.32, 36.12], [3.98, 1.49, 35.77], [3.98, 0.4, 34.36], [5.63, 2.3, 34.0], [2.34, 8.54, 33.65], [3.98, 3.08, 32.24], [3.98, 0.62, 31.92], [-0.92, 2.52, 31.49], [5.61, 1.38, 30.07], [3.94, 3.3, 29.87], [3.98, 0.81, 29.54], [0.7, 1.14, 40.6], [2.34, 2.97, 40.34], [2.34, 0.51, 40.12], [-0.94, 8.1, 38.61], [0.7, 1.28, 38.21], [2.34, 3.16, 37.91], [2.34, 2.06, 36.48], [-0.94, 8.32, 36.12], [0.7, 1.49, 35.77], [0.7, 0.4, 34.36], [2.34, 2.3, 34.02], [-0.94, 8.54, 33.65], [0.7, 3.09, 32.21], [0.7, 0.62, 31.89], [2.32, 2.51, 31.52], [2.36, 1.39, 30.08], [0.7, 3.28, 29.44], [0.73, 0.76, 29.53]], "largest_force_eV_per_A": 0.028}, "run_times": ["structure search with the learned potential PET-MAD and D3 (168 atoms): 498 s on 16 vCPUs (AMD EPYC).", "r²SCAN+rVV10 potentials and edges of a bulk crystal in our DFT code (32 atoms): 26 s on 16 vCPUs (AMD EPYC).", "HSE06 band edges of a bulk crystal in our DFT code (32 atoms): 62 s on 60 vCPUs (AMD EPYC).", "r²SCAN+rVV10 relaxation of a slab in our DFT code, 2 runs (96 to 168 atoms): 484 to 4,919 s each on 16 vCPUs (Intel Xeon).", "r²SCAN+rVV10 single point of a slab in our DFT code, 2 runs (96 to 168 atoms): 473 to 8,194 s each on 16 vCPUs (Intel Xeon).", "r²SCAN+rVV10 relaxation of a slab in our DFT code (72 atoms): 94 s on 16 vCPUs (Intel Xeon).", "r²SCAN+rVV10 single point of a slab in our DFT code (72 atoms): 56 s on 16 vCPUs (Intel Xeon)."]}